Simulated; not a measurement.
{"property": "segregation of a dopant, solute or vacancy to a planar fault", "host": "GaP", "host_structure": "zinc-blende", "fault": "coherent twin boundary on (1 1 1)", "guest": "Sn on a site of P, at a charge of −1", "series": ["Guests on sites of P at the coherent twin boundary on (1 1 1) in zinc-blende GaP"], "definition": "A segregation energy is that of the cell with the guest at a site, less that with it at the reference, 8.3 Å from the fault's middle. A negative one means that the fault binds the guest. The twin is a rotated one, which keeps the crystal's polarity. The cell has a uniform background of opposite charge, and no free carriers. The record is for this charge alone, which needn't be the stable one. The fault is polar: in r²SCAN an electron's potential energy steps by −0.003 eV across it, as the height rises towards the cation face. So a negative guest lies 0.003 eV higher anywhere below the fault, until free carriers screen the step. Its energies are shifted to count from the crystal on the other side, with the repeated cell's own field taken out. Every method takes r²SCAN's step, so they agree more than they otherwise would. ", "method": "r²SCAN in VASP 6.6.1, with plane waves and PAW, in a fixed periodic cell of 288 sites, in which the faults lie 19 Å apart and the guest 13.4 Å from its images. The learned potential PET-MAD, which knows no charge, relaxed 24 starts, with the guest or its neighbours pushed off each site. r²SCAN relaxed every atom, from each ideal site, shaken and without symmetry. It took the PAW files P, Ga and Sn_d, and our own optimiser moved the atoms. Any Bader charges are critic2's, on VASP's grid, and any moments are within the PAW spheres. The plane waves had a cutoff of 350 eV, with Gaussian smearing of 0.01 eV, and energies are taken to zero width. The k-mesh was 2×2×1, shifted off Γ. Each final structure was run with and without spin, unless it had closed shells and a gap of over 0.4 eV, and the lower state kept. HSE06 and PBEsol repeated the main sites as single points on r²SCAN's structures, at 350 and 350 eV. The structures were scaled by 1.001 for PBEsol, which brings the pure host to that functional's own volume. HSE06 began from r²SCAN's spin, at the one k-point (¼, ¼, ¼) and with a coarser grid for the orbitals, and its energies add r²SCAN's change from those to its own mesh and grid. There is no spin–orbit coupling, and no vibration or temperature. Neighbours are listed out to 2.89 Å, or to 1.22 times the nearest one's distance if that is more. The clean fault's and the perfect crystal's values are from smaller cells, with their own meshes and cutoffs. VASP's warning BRMIX is harmless where it comes from starting a charged cell with neutral atoms' densities.", "known_errors": "No segregation energy has been checked against a measurement. Wider or longer cells moved ten guests' energies by 0.003 eV (3%) on average, and at most by 0.019. A search with about three times the starts, and harder shakes, changed one of 32 cases drawn at random by over 0.01 eV: an interstitial H, by 0.08. None of those guests had a lone pair. Any checks and tests that are quoted were made in another program, our DFT code, on like cells. On 33 cases in semiconductors, the two programs' segregation energies differed on average by 0.005 eV (2%) in r²SCAN and 0.004 (2%) in HSE06, and at most by 0.04 of 1.5 eV.", "segregation_energy_on_the_site_nearest_the_fault's_middle_eV": {"r2SCAN": -0.03, "HSE06": -0.026, "PBEsol": -0.025}, "agreement": "The methods agree on the sign. They span 0.005, or 19% of their mean size.", "sites": [{"height_ang": 1.19, "segregation_energy_eV": {"r2SCAN": -0.03, "HSE06": -0.026, "PBEsol": -0.025}, "r2SCAN": {"without_the_guest": {"stacking": "hexagonal", "neighbours_ang": "3 Ga at 2.368, 1 Ga at 2.378"}, "neighbours_ang": "3 Ga at 2.502, 1 Ga at 2.515", "move_off_the_site_ang": 0.01, "bader_charge_e": -0.1, "gap_on_a_mesh_that_misses_the_band_edges_eV": 1.41}}, {"height_ang": -1.98, "segregation_energy_eV": {"r2SCAN": -0.006, "HSE06": -0.006, "PBEsol": -0.004}, "r2SCAN": {"without_the_guest": {"stacking": "cubic", "neighbours_ang": "4 Ga at 2.368"}, "neighbours_ang": "4 Ga at 2.503", "move_off_the_site_ang": 0.01, "bader_charge_e": -0.1, "gap_on_a_mesh_that_misses_the_band_edges_eV": 1.4}}, {"height_ang": 4.35, "segregation_energy_eV": {"r2SCAN": -0.001}, "r2SCAN": {"without_the_guest": {"stacking": "cubic", "neighbours_ang": "4 Ga at 2.367"}, "neighbours_ang": "4 Ga at 2.501", "move_off_the_site_ang": 0.01, "bader_charge_e": -0.1, "gap_on_a_mesh_that_misses_the_band_edges_eV": 1.44}}, {"height_ang": -5.14, "segregation_energy_eV": {"r2SCAN": 0.003}, "r2SCAN": {"without_the_guest": {"stacking": "cubic", "neighbours_ang": "4 Ga at 2.367"}, "neighbours_ang": "3 Ga at 2.500, 1 Ga at 2.505", "move_off_the_site_ang": 0.0, "bader_charge_e": -0.1, "gap_on_a_mesh_that_misses_the_band_edges_eV": 1.45}}, {"height_ang": 7.5, "segregation_energy_eV": {"r2SCAN": 0.0}, "r2SCAN": {"without_the_guest": {"stacking": "cubic", "neighbours_ang": "4 Ga at 2.367"}, "neighbours_ang": "3 Ga at 2.500, 1 Ga at 2.505", "move_off_the_site_ang": 0.0, "bader_charge_e": -0.1, "gap_on_a_mesh_that_misses_the_band_edges_eV": 1.46}}, {"height_ang": -8.29, "role": "the reference", "stands_at_eV": 0.002, "r2SCAN": {"without_the_guest": {"stacking": "cubic", "neighbours_ang": "4 Ga at 2.367"}, "neighbours_ang": "3 Ga at 2.500, 1 Ga at 2.505", "move_off_the_site_ang": 0.0, "bader_charge_e": -0.1, "gap_on_a_mesh_that_misses_the_band_edges_eV": 1.46}}], "clean_fault_r2SCAN": {"energy_mJ_per_m2": 20.4, "expansion_along_the_normal_ang": 0.013, "volume_for_each_site_ang3": 20.43}, "perfect_crystal_r2SCAN": {"space_group": "F-43m (216)", "unstrained_cell_to_which_the_indices_refer": {"a_ang": 5.466, "b_ang": 5.466, "c_ang": 5.466, "alpha": 90.0, "beta": 90.0, "gamma": 90.0}, "bulk_modulus_at_fixed_shape_and_sites_GPa": 91, "unstrained_gap_on_its_own_denser_mesh_eV": 1.9}, "structures_r2SCAN": {"about": "The atoms are those nearest the guest, in Å from it, with z along the fault's normal.", "cell_ang": [[11.596, -6.695, 0.0], [0.0, 13.39, 0.0], [0.0, 0.0, 37.899]], "at_a_height_of_1.19_ang": ["Sn 0.000 0.000 0.000", "Ga 2.040 1.178 0.842", "Ga 0.000 -2.356 0.843", "Ga -2.041 1.178 0.842", "Ga 0.003 0.000 -2.515", "P -1.945 -3.405 0.011", "P 1.946 -3.404 0.011", "P -1.975 3.387 0.011", "P 1.976 3.387 0.011", "P 3.922 0.018 0.011", "P -3.922 0.018 0.011", "P 1.969 1.139 3.208", "P -0.003 -2.276 3.208", "P -1.975 1.139 3.208", "P -1.950 1.127 -3.232", "P 0.003 -2.255 -3.233", "P 1.955 1.127 -3.233"], "at_the_reference": ["Sn 0.000 0.000 0.000", "Ga -2.041 -1.178 0.834", "Ga 2.041 -1.178 0.834", "Ga 0.000 2.357 0.834", "Ga 0.000 0.001 -2.505", "P 3.920 -0.011 0.006", "P -1.971 -3.389 0.006", "P 1.970 -3.389 0.006", "P -3.920 -0.011 0.006", "P 1.950 3.401 0.006", "P -1.950 3.401 0.006", "P 0.000 -2.256 -3.216", "P 1.954 1.129 -3.216", "P -1.972 -1.138 3.202", "P 1.972 -1.139 3.202", "P 0.000 2.276 3.202", "P -1.955 1.129 -3.216"]}, "run_times": ["r²SCAN relaxation of the perfect crystal, in VASP (2 atoms): 101 s on 16 vCPUs (AMD EPYC).", "r²SCAN relaxation of a fault, with single points of it and of the perfect crystal, in VASP, 2 runs (24 to 44 atoms): 534 to 1,458 s each on 32 vCPUs (AMD EPYC).", "a search of a guest's sites and forms on the learned potential PET-MAD (288 atoms): 108 s on 16 vCPUs (Intel Xeon).", "r²SCAN runs of the wide cell without a guest, in VASP, 2 runs (288 atoms): 1,229 to 5,786 s each on 32 vCPUs (AMD EPYC).", "r²SCAN relaxation and single point of a guest at one site, in VASP, 6 runs (288 atoms): 3,115 to 4,880 s each on 32 vCPUs (AMD EPYC).", "HSE06 single points on r²SCAN's structures, in VASP, 3 runs (288 atoms): 4,965 to 6,103 s each on 32 vCPUs (AMD EPYC).", "PBEsol search for the perfect crystal's volume, in VASP (2 atoms): 11 s on 16 vCPUs (AMD EPYC).", "PBEsol single points on r²SCAN's structures, in VASP, 3 runs (288 atoms): 596 to 701 s each on 32 vCPUs (AMD EPYC)."]}